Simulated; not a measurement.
{"formula": "LaAl", "space_group": "Pbcm", "property": "plasma frequency and Fermi velocity", "method": {"name": "r²SCAN", "program": "The DFT code and BoltzTraP2 26.3.1", "known_error": "In our tests on 28 metals, its plasma frequencies missed the measured ones by 13% in the median and were mostly too high, most of all in the magnets Fe and FeSn, at 1.7 and 2.6 times the measured."}, "notes": ["BoltzTraP2 interpolated the bands from 3968 irreducible k-points. The sums over the Fermi surface are at 300 K, without spin–orbit coupling. The plasma frequency is Drude's, unscreened. All electrons are taken to have one mean free path λ, which isn't calculated. Correlations that make electrons heavier are left out."], "structure": {"cell": {"a": 6.079, "b": 12.079, "c": 5.819}, "sites": [["La", "4d", 0.0896, 0.1629, 0.25], ["La", "4d", 0.334, 0.4934, 0.25], ["Al", "4c", 0.5763, 0.25, 0], ["Al", "4d", 0.1707, 0.8962, 0.25]], "relaxed_in": "r²SCAN", "starting_structure": "a guess, made by putting other elements into another crystal's structure, and relaxing or resizing it with learned potentials"}, "values": {"plasma_frequency_eV": 1.66, "rms_fermi_velocity_1e5_m_per_s": 3.14, "resistivity_times_mean_free_path_1e-16_ohm_m2": 60.4, "lowest_plasma_frequency_eV": 1.45, "highest_plasma_frequency_eV": 2.0, "resistivity_times_mean_free_path_along_best_axis_1e-16_ohm_m2": 46.4, "resistivity_times_mean_free_path_along_worst_axis_1e-16_ohm_m2": 73.7}, "ground_state": {"method": "r²SCAN", "program": "dft", "energy_above_hull_meV_per_atom": 0, "magnetic_order": "none"}, "notes_on_the_results": {"notes": ["The plasma frequency is 2.00 eV along c, 1.47 along b and 1.45 along a, with a root mean square of 1.66. On their own k-mesh, these sums have 0.29 states per eV and atom at the Fermi level.", "The resistivity times λ is 46.4 × 10⁻¹⁶ Ω m² along c, 68.7 along b and 73.7 along a, with a harmonic mean of 60.4."]}, "run_times": {"this_property": ["r²SCAN single point with band energies, 14 runs (16 atoms, 120 k-points): from 14 s (bands at 42 k-points) to 84 s (bands at 1,323 k-points) on 16 vCPUs (AMD EPYC), summing to 9.2 min.", "BoltzTraP2, band interpolation and Boltzmann transport, 5 runs (16 atoms): from 2 s (10 bands, 42 irreducible k-points) to 14 s (11 bands, 1,512 irreducible k-points) on 4 vCPUs (AMD EPYC), summing to 27 s.", "BoltzTraP2, band interpolation and Boltzmann transport (16 atoms, 11 bands, 3,968 irreducible k-points): 50 s on 32 vCPUs (Intel Xeon).", "Together these used 2.9 vCPU-hours."]}}